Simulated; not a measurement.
{"reaction": "ScBr2F + HF → ScBrF2 + HBr", "what": "Protolysis in the gas: the F of HF takes the place of Br on Sc, and that leaves with its H.", "about": "One reaction of two uncharged molecules in the gas. The first is a precursor for atomic layer or chemical vapour deposition, a fragment of one or the product of its earlier exchanges, and the other a co-reactant, etchant, by-product or radical that it may meet. Such reactions run where doses overlap, and are only analogues of those on a surface. The reaction was listed by rule, so the same pair may react faster in another way, and its molecules may never have been made. Each is taken as a monomer, though some, such as BH3 and many of Al's, dimerise. Formulas show which atoms are joined, and no multiple bonds.", "method": {"program": "PySCF 2.15.1, in Gaussian basis sets with density fitting. Elements beyond Kr have scalar-relativistic core potentials, and lighter ones no relativity.", "search": "The learned potential OrbMol-v2 searched each molecule's shapes, conformers and spins. It sought the path from random guesses with the bonds half made, and by drawing the free molecules together, and followed each saddle down on both sides. Isomers of one complex are taken to interconvert freely.", "structures": "The lowest few forms of each molecule and the lowest path's saddles were relaxed in ωB97X-D3(BJ), in def2-TZVP with def2-SVP on C and H. So were that path's intermediates, and the reactants' complex and the deepest one where the potential binds them by over 34 kJ/mol, in one whole spin. That functional also gave the harmonic vibrations (by finite differences), the dipoles, the Mayer bond orders and the Hirshfeld charges, whose free atoms are spherical, spin-restricted Hartree–Fock ones.", "energies": "Single points on those structures in def2-TZVPD, with no counterpoise correction. ωB97M-V is the main method, and each molecule has the spin that is lowest in it. Open shells are unrestricted, and so is a singlet saddle, pair's complex or molecule with a partly filled d shell, where ωB97X-D3(BJ) finds that lower. Those states were tested for stability only in that functional, from which the others start. The d⁰ molecules of Cr, Ru and Os were tested too, unless a doubt says otherwise, but are taken as open shells only where all four functionals prefer that by 8 kJ/mol or more, since exact exchange favours it. Other singlet molecules are restricted and untested. r²SCAN has no exact exchange, and usually puts barriers too low. Spin–orbit coupling is left out, but for the levels of free O, OH and halogen atoms, which are from separate first-order PBE0 runs in our DFT code.", "CCSD(T)": "On restricted Hartree–Fock orbitals with a frozen core, in def2-TZVPP, plus MP2's change on going to def2-QZVPP. It isn't extrapolated to a complete basis. Transition metals' outer s and p shells, and the d shells of Ga to Br and In to I, are correlated in these valence bases with no counterpoise correction, which overbinds their saddles and complexes (by up to 26 kJ/mol, or 39%, in a few tests in MP2).", "thermal_terms": "Ideal gases at 1 bar, of rigid rotors with unscaled harmonic vibrations, each in one conformer. The entropy of modes under about 100 cm⁻¹ is damped by Grimme's formula. All the methods share these terms.", "rates": "Transition-state theory from the free reactants over each saddle, with Eckart's tunnelling. That is in series with their meeting, as hard spheres 5 Å across, and with the products' parting, by detailed balance with such a meeting (or for a single product, with its falling apart at kT/h). They're forward rates, in the limit of high pressure, with any complex in a steady state. An error of 10 kJ/mol changes one eightfold at 300 °C. The shared entropies' error can be tenfold too, and isn't in the spread."}, "known_errors": ["Against measurements on small molecules, ωB97M-V missed three of our five marks. Its reaction enthalpies are off by 7 kJ/mol on average (8%) in 27 cases with no transition metal, which passed, and by 20 (24%) in 14 with one, which missed. Its 16 rates of abstraction are off threefold on average, which passed. Its 12 other rates are off twentyfold, and their changes between like cases by 106%, which missed. The worst are its only two of transition metals: Ti(NMe2)4 with NH3 is ten million times too slow, for no known reason, and Fe(CO)4 with H2, which changes spin, 20,000 times too fast. Its 20 activation energies are off by 7 kJ/mol (42%), which missed. In that order CCSD(T), which lacks that Ti case, is off by 6%, 16%, elevenfold, eightfold and 21%. Four more cases have no calculated rate. Nearly all the rates are of silanes and germanes, and none is of Mo, W, Ru, Rh or Ir, nor of an exchange between centres, a silylation, an addition to an oxo or a transfer of O.", "In 47 random cases with a rate, most of them small, a separate search from other random starts gave one over ten times higher in 1 (2%), by 300,000 times, and over ten times lower in 2.", "DFT refines only the potential's lowest saddle for a stage, unless that fails. "], "molecules": {"ScBr2F": {"spin": "singlet", "reacting_bonds": ["Sc–Br 2.43 Å, order 1.06"], "charges_e": ["Sc +0.73"], "dipole_D": 0.45, "symmetry_number": 2}, "HF": {"spin": "singlet", "reacting_bonds": ["H–F 0.93 Å, order 0.97"], "dipole_D": 1.9, "symmetry_number": 1}, "ScBrF2": {"spin": "singlet", "reacting_bonds": ["Sc–F 1.83 Å, order 0.93"], "charges_e": ["Sc +0.87"], "dipole_D": 0.61, "symmetry_number": 2}, "HBr": {"spin": "singlet", "reacting_bonds": ["H–Br 1.42 Å, order 0.99"], "dipole_D": 0.95, "symmetry_number": 1}}, "reaction_enthalpy_at_298_K_kJ_mol": {"ωB97M-V": -20.6, "PW6B95-D3(BJ)": -16.4, "PBE0-D3(BJ)": -13.6, "r²SCAN-D4": -20.1, "CCSD(T)": -11.4, "range": "9.2 kJ/mol, 56% of their mean size", "signs": "agree"}, "of_which_zero_point_kJ_mol": -5.7, "reaction_entropy_at_298_K_J_mol_K": 5.4, "ωB97M-V_reaction_free_energy_at_1_bar_kJ_mol": {"100 °C": -22.8, "200 °C": -23.6, "300 °C": -24.4, "400 °C": -25.3}, "paths": [{"whole_spin": "singlet", "tries": 64, "path": "The lowest found. A lower one may exist.", "stages": [{"no_barrier": "On the potential the free products can fall together into the reactants' complex with no barrier. ωB97X-D3(BJ) single points at 19 places on that approach, from +0 to -83 kJ/mol over those molecules in their lowest spins, show none over 4 kJ/mol, though one between two of them wouldn't show, and that functional and basis tend to bind more than ωB97M-V does."}], "lowest_complexes_found": [{"what": "the reactants' complex", "enthalpy_over_the_free_reactants_at_298_K_kJ_mol": {"ωB97M-V": -78.2, "PW6B95-D3(BJ)": -74.5, "PBE0-D3(BJ)": -76.9, "r²SCAN-D4": -82.7, "range": "8.2 kJ/mol, 11% of their mean size", "signs": "agree"}, "entropy_at_298_K_J_mol_K": -123.3, "parting": ["Sc–Br 2.51 Å, order 0.85", "H–F 0.97 Å, order 0.82"], "forming": ["Sc–F 2.20 Å, order 0.29", "H–Br 2.26 Å, order 0.13"], "charge_on_the_first_reactants_atoms_e": -0.13}]}], "rates": {"no_saddle": "The methods enter only by the reaction's free energy, so their agreement says nothing of the rate's error.", "°C": [100, 200, 300, 400], "log10_rate_constant_cm3_per_molecule_and_s": {"ωB97M-V": [-9.3, -9.2, -9.2, -9.2], "PW6B95-D3(BJ)": [-9.3, -9.2, -9.2, -9.2], "PBE0-D3(BJ)": [-9.3, -9.2, -9.2, -9.2], "r²SCAN-D4": [-9.3, -9.2, -9.2, -9.2], "CCSD(T)": [-9.3, -9.3, -9.2, -9.2], "range": [0.0, 0.1, 0.0, 0.0]}, "ωB97M-V_log10_chance_per_collision": [0.0, 0.0, 0.0, 0.0], "ωB97M-V_limited_at_300_°C_by": "the reactants' meeting, so this is only a ceiling, and the need to line up can make the real rate far lower"}, "run_times": ["search over shapes, conformers and spins, with the learned potential OrbMol-v2, 4 runs (2 to 4 atoms): 11 to 14 s each on 4 vCPUs (AMD EPYC).", "ωB97X-D3(BJ) relaxations and vibrations, and single points in four functionals, in PySCF, 2 runs (4 atoms): 81 to 107 s each on 8 vCPUs (AMD EPYC).", "ωB97X-D3(BJ) relaxations and vibrations, and single points in four functionals, in PySCF, 2 runs (2 atoms): 10 s each on 4 vCPUs (AMD EPYC).", "search for a reaction's path, with the learned potential OrbMol-v2 (6 atoms): 123 s on 16 vCPUs (AMD EPYC).", "ωB97X-D3(BJ) single points along a path, in PySCF (6 atoms): 166 s on 8 vCPUs (AMD EPYC).", "ωB97X-D3(BJ) relaxation of a complex, its vibrations, and single points in four functionals, in PySCF (6 atoms): 406 s on 8 vCPUs (AMD EPYC).", "CCSD(T) in a triple-zeta basis, and MP2 in that and a quadruple-zeta one, in PySCF, 2 runs (4 atoms): 177 to 299 s each on 8 vCPUs (AMD EPYC).", "CCSD(T) in a triple-zeta basis, and MP2 in that and a quadruple-zeta one, in PySCF, 2 runs (2 atoms): 4 to 6 s each on 4 vCPUs (AMD EPYC)."]}